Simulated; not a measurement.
{"title": "Diffusion of V through RhSi, as an interstitial", "series": ["Guests in RhSi, between the sites", "V in silicides, between the sites"], "method": "Plane-wave PAW DFT in our DFT code, in a neutral periodic cell of the ideal crystal, of fixed size, at 0 K, with no zero-point energy or spin–orbit coupling. The learned potential PET-OMat-S 1.0 proposed starting structures, and gives none of the values. r²SCAN relaxed them with quicker settings: a 2×2×2 k-mesh, a smearing of 0.2 eV, coarser grids, larger cores for a host's late metals, and plane waves that fade out around 390 eV. r²SCAN's energies are single points at those structures, on a 6×6×5 mesh (interpolated from a coarser one) with that cutoff at 450 eV and a search for lower electronic and magnetic states, and are extrapolated from a smearing of 0.1 eV to none. PBEsol, RPBE and optB86b-vdW gave single points on the coarse mesh, with spin only where r²SCAN has moments and with those structures stretched to each one's own lattice, and take r²SCAN's correction for the mesh.", "search": "The potential found 16 forms and tried 61 paths between them. r²SCAN then made 24 relaxations, screened the saddles that could matter by single points, and made 12 climbing-image elastic bands, from bent starts. No saddle's vibrations were calculated. The search lets the guest push out a host atom that stays near, but adds no other defect to the ideal crystal. This is diffusion through the perfect lattice, while in a real film grain boundaries are often much faster.", "definitions": "The migration barrier is the highest saddle of the lowest path found on which the guest can travel without end, over the defect's lowest form. The highest saddle over the guest's own element is the solution energy plus the barrier. The guest comes from body-centred cubic V. A relaxation volume is by how much the defect would swell the crystal at a fixed shape (which the bulk modulus also assumes), and directions are on the conventional cell's three axes.", "known_errors": "Interstitials' barriers in compounds haven't been checked against measurements. In tests, a final mesh 1.6 times as dense moved 9 barriers by 0.01 eV on average (0.4% of their size, and 0.03 eV at most), and 21 vacancies' formation energies by 0.03 eV on average (1.4% of their size, and 0.13 eV at most). Cells of twice the size moved 14 barriers by 0.09 eV on average (3.0% of their size, and 0.39 eV at most), and 12 vacancies' formation energies by 0.07 eV on average (2.3% of their size, and 0.29 eV at most). VASP in our DFT code's place moved 7 barriers by 0.01 eV on average (0.3% of their size, and 0.02 eV at most), and 4 vacancies' formation energies by 0.01 eV on average (0.3% of their size, and 0.02 eV at most). The search can miss a lower path or form. Of 53 routes that a test searched again, twice as hard and with other potentials, 4 ended with a saddle or a resting form over 0.1 eV lower, and 2 with one that much higher, by up to 23% of the barrier. ", "host": {"name": "RhSi", "structure": "MnP type", "space_group": "Pnma (62)", "r²SCAN lattice constants, Å": [5.545, 3.092, 6.376], "r²SCAN bulk modulus, GPa": 218, "supercell": "96 sites, at least 11.26 Å from their images", "formation energy, eV per atom": {"r²SCAN": -0.85, "PBEsol": -0.88, "RPBE": -0.79, "optB86b-vdW": -0.78}, "r²SCAN mean Bader charges, e": {"Rh": -0.81, "Si": 0.81}, "r²SCAN chemical potentials, in eV from the pure elements'": {"Rh-rich": {"Rh": 0.0, "Si": -1.69}, "Si-rich": {"Rh": -1.69, "Si": 0.0}}}, "values": {"migration barrier, eV": {"r²SCAN": 0.68, "PBEsol": 0.75, "RPBE": 0.74, "optB86b-vdW": 0.88}, "solution energy, eV": {"r²SCAN": 2.98, "PBEsol": 3.35, "RPBE": 2.89, "optB86b-vdW": 2.94}, "highest saddle over the guest's own element, eV": {"r²SCAN": 3.65, "PBEsol": 4.1, "RPBE": 3.63, "optB86b-vdW": 3.82}, "directions": "That barrier is for travel along [0 1 0] or any equivalent.", "migration barrier within the (1 0 0) plane or any equivalent, eV": {"r²SCAN": 0.84, "PBEsol": 0.85, "RPBE": 0.78, "optB86b-vdW": 0.88}, "migration barrier in all three dimensions, eV": {"r²SCAN": 1.13, "PBEsol": 1.22, "RPBE": 1.05, "optB86b-vdW": 1.24}, "agreement": "r²SCAN, PBEsol, RPBE and optB86b-vdW put the migration barrier from 0.68 to 0.88 eV, a spread of 29% of r²SCAN's value."}, "rates": {"about": "Each is log₁₀ of a rate in s⁻¹, as ν exp(−E/kT) with that functional's energy. ν is 2.6 THz, the frequency in a sine-shaped well of the limiting hop's r²SCAN height, length and mass. That leaves out the entropy and the number of equivalent hops, which can add two or more decades, and an error of 0.1 eV is 0.75 decades at 400 °C.", "one interstitial's passages over the highest saddle": {"100 °C": {"r²SCAN": 3.3, "PBEsol": 2.3, "RPBE": 2.4, "optB86b-vdW": 0.5}, "400 °C": {"r²SCAN": 7.3, "PBEsol": 6.8, "RPBE": 6.9, "optB86b-vdW": 5.8}, "800 °C": {"r²SCAN": 9.2, "PBEsol": 8.9, "RPBE": 8.9, "optB86b-vdW": 8.3}}}, "the lowest form, in r²SCAN": {"form": "The guest lies off the sites, 1.89 Å from the nearest.", "guest's nearest atoms' distances, Å": {"Si": [2.27, 2.27, 2.33, 2.39], "Rh": [2.42, 2.42, 2.5, 2.5, 2.6, 2.77]}, "guest's Bader charge, e": 0.92, "guest's Bader volume, Å³": 8.4, "guest's moment, μB": 0.98, "relaxation volume, Å³": 19.7, "atoms around the guest (x y z from it, Å)": "Si 0.09 1.85 -1.31; Si 0.09 -1.85 -1.31; Si 2.32 0.00 -0.26; Si -0.80 0.00 2.26; Rh 1.13 1.79 1.17; Rh 1.13 -1.79 1.17; Rh -1.67 1.75 0.62; Rh -1.67 -1.75 0.62; Rh -1.68 0.00 -1.99; Rh 1.07 0.00 -2.55; Si -3.40 0.00 -0.31"}, "the highest saddle, in r²SCAN": {"on a hop in which": "the guest moves 3.09 Å", "guest's nearest atoms' distances, Å": {"Rh": [2.37, 2.41, 2.66, 2.7, 3.05, 3.06], "Si": [2.38, 2.41, 2.74, 2.76]}, "guest's Bader charge, e": 1.09, "guest's Bader volume, Å³": 9.9, "guest's moment, μB": 1.6, "relaxation volume, Å³": 18.3, "atoms around the guest (x y z from it, Å)": "Rh -0.97 -0.54 -2.10; Si 0.36 -0.40 2.31; Rh 1.92 -0.53 -1.35; Si -2.12 1.11 -0.30; Rh 1.83 1.26 1.46; Rh -0.98 1.44 2.07; Si -1.95 -1.90 -0.31; Si 0.09 2.73 0.40; Rh -0.98 -2.18 1.90; Rh 1.78 -2.05 1.40; Si 0.82 1.05 -2.84; Rh -0.92 2.51 -1.83; Rh 1.84 2.53 -1.22"}, "path": {"about": "Energies here are r²SCAN's with the quicker settings, over form A, which is the lowest with the final ones. These hops can be repeated without end, and each round advances the guest by 3.09 Å along [0 1 0] on average.", "forms": {"A": {"energy, eV": 0.0, "form": "The guest lies off the sites, 1.89 Å from the nearest."}}, "hops": [{"from": "A", "to": "A", "in which": "the guest moves 3.09 Å", "top, eV": 0.67}]}, "run_times": ["r²SCAN relaxation of the perfect supercell, in our DFT code (96 atoms): 36 s on 16 vCPUs (AMD EPYC).", "r²SCAN single points at the full cutoff, on the fine mesh with a search for lower electronic states, and on the coarse mesh, in our DFT code, 8 runs (96 to 97 atoms): 23 to 65 s each on one H100.", "single points in PBEsol, RPBE, optB86b-vdW, in our DFT code, 2 runs (96 to 97 atoms): 8 to 139 s each on one H100.", "relaxations of a reference crystal or molecule in each functional, in our DFT code, 8 runs (1 to 8 atoms): 6 to 69 s each on 8 vCPUs (AMD EPYC).", "a search for forms and paths with the learned potential PET-OMat-S 1.0, which only proposes structures (97 atoms): 698 s on 8 vCPUs (AMD EPYC).", "a stretch of the search for the lowest path, which is many r²SCAN relaxations and elastic bands, in our DFT code (97 atoms): 608 s on one H100."]}